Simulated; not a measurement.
{"step": "In• + HCl → In–Cl + H", "site": "a dangling bond on In, backed by two As and one O", "place": "0.7 Å into the InAs from interface 2, the lower cation-terminated (001) face of InAs under Al₂O₃", "stack": "Al₂O₃ on In-terminated InAs(001)", "series": ["a molecule that passivates one dangling bond and frees an H atom (at H112, a dangling bond on In, backed by two As and one O) in a stack of Al₂O₃ on In-terminated InAs(001), by the molecule", "the step X• + HCl → X–Cl + H (X is the site's own atom), at the dangling bonds in a stack of Al₂O₃ on In-terminated InAs(001)"], "model": "The clean cell has 256 atoms and is 12.2 × 12.2 Å in the plane. It repeats 16 Å of InAs and 13 Å of amorphous Al₂O₃, with no vacuum. The cell is a periodic stack of 16 Å of InAs(001), at its own r²SCAN lattice in the plane, and 13 Å of amorphous Al₂O₃, of about 3.2 g/cm³. The channel's two faces have 34 In–O and 2 In–H bonds. The film has just enough oxygen to close every shell. The learned potentials NEP89 and PET-MAD melted the film and cooled it over about 140 ps, with restraints that kept the faces' chosen bonds, the layers and a small dipole, and kept it from crystallising. It was chosen from several such quenches for a clean gap and a weak field in the channel, in r²SCAN. r²SCAN made and undid 24 defects in it, to let it settle, and relaxed its atoms and its period. A real interface has many local structures, and this is only one model.", "method": "Plane-wave PAW DFT, with waves that fade out about a cutoff of 510 eV and end at 561, the one k-point (¼, ¼, ¼) and 0.01 eV of Gaussian smearing. A model of springs sketched routes for this step, with its possible partners and the sides from which they meet. PET-MAD and another learned potential followed those, and proposed 1 route. The meta-GGA r²SCAN took a single point at each one's top, and relaxed the ends of each, with all atoms free in a fixed lattice.", "no_result": "No barrier could be calculated, as no route that was tried had both two stable ends and a converged band.", "each_route_in_r²SCAN": ["Its start relaxed to the end's bonds, or most of the way and its end relaxed to quite another structure."], "what_one_route's_ends_relaxed_to_in_r²SCAN": {"start": [{"atom": "Cl257", "bonds_angstrom": {"In8": 2.64}}, {"atom": "H258", "bonds_angstrom": {"O107": 0.964}}, {"atom": "In8", "bonds_angstrom": {"O103": 2.088, "As13": 2.569, "As16": 2.577, "Cl257": 2.64}, "bond_angles_degrees": [84.1, 91.3, 96.4, 121.0, 127.3, 131.3]}], "end": [{"atom": "Cl257", "bonds_angstrom": {"In8": 2.512}}, {"atom": "H258", "bonds_angstrom": {"As9": 1.605, "In19": 2.108}, "bond_angles_degrees": [164.0]}, {"atom": "In8", "bonds_angstrom": {"O103": 2.107, "Cl257": 2.512, "As16": 2.564, "As13": 2.576}, "bond_angles_degrees": [84.4, 96.5, 98.0, 119.9, 126.3, 129.6]}]}, "run_times": ["r²SCAN relaxation (256 atoms): 126 s on 16 vCPUs (AMD EPYC).", "r²SCAN single point with a search for lower states in the DFT code (256 atoms): 169 s on 32 vCPUs (Intel Xeon).", "sketches of the reaction's routes from a model of springs, 2 runs: 5 to 6 s each on 2 vCPUs (AMD EPYC).", "searches for saddles and their ends with a learned potential, and not DFT (257 atoms): 19 s on one shared H100.", "search of the reaction's routes with the learned potential PET-MAD, 2 runs (257 atoms): 773 to 985 s each on 16 vCPUs (AMD EPYC, Intel Xeon).", "r²SCAN single point, 2 runs (257 atoms): 111 to 150 s each on 16 vCPUs (AMD EPYC).", "r²SCAN relaxation of a reaction's end in the DFT code, 4 runs (257 atoms): 583 to 1,720 s each on 16 vCPUs (AMD EPYC, AMD EPYC 9755, Intel Xeon)."]}